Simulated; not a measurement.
{"property": "how strain changes a point defect's energies", "host": "monoclinic ZrO2", "formula": "ZrO2", "defect": "Ca on a site of Zr paired with F on a site of O", "symbol": "Ca_Zr–F_O", "method": "Plane-wave PAW DFT, in a supercell of 144 sites with one k-point away from Γ, Gaussian smearing of 0.01 eV and no symmetry, at 0 K and without vibrations, dispersion or spin–orbit coupling. Each charge starts from its own lowest site, structure and spin, which a search of many sites, rebonded shapes and random moves had found in r²SCAN and HSE06, without strain and with an older build. HSE06 relaxed the atoms to 0.005 eV/Å without strain, and to 0.01 at each strain of the series. DD-r²SCAN and r²SCAN each moved the atoms again, without strain. Each method has its own lattice and elastic constants, and its cutoff's middle is 510 eV in HSE06, 570 eV in DD-r²SCAN and 570 eV in r²SCAN. DD-r²SCAN is a dielectric-dependent global hybrid on r²SCAN, whose 20.6% of exact exchange is the inverse of r²SCAN's optical permittivity. Each relaxed cell was searched for lower electronic states. A strained one starts from the unstrained structure and magnetic order, so another form may come lower under strain. Dipoles come from the stress less the perfect supercell's, averaged over the defect's own symmetry. Charged formation energies have Kumagai and Oba's correction, with r²SCAN's static permittivity and its slope in the strain. Their dipoles take the band edge's own slope, in place of the program's estimated offset.", "known_error": "Against measurements, and as a share of their mean size, HSE06 missed the volumes of 12 dopants in Si, Ge, GaAs and diamond by 20% on average, the pressure shifts of 16 levels in Si, Ge, GaAs and InP by 19%, and the traceless dipoles of 6 defects in Si and diamond by 26%, with every clear sign right. Most of those levels' shifts are largely the band's own. No other host was checked, and so no oxide or nitride.", "definitions": "Strain and stress are positive in tension. The conventional cell's a lies along x and its b in the plane of x and y, and tensors are listed as xx, yy, zz, yz, xz and xy. The elastic dipole is minus the formation energy's slope in the strain, with the atoms' chemical potentials fixed. The relaxation volume is that energy's slope in the pressure, where 1 Å³ is 6.24 meV/GPa. It's the crystal's change of volume at a fixed number of sites. An atom's listed neighbours are only its nearest, and may leave out bonds that are over about a tenth longer. A charged defect's values depend on where its electrons go, and have the Fermi level tied to the valence band's top unless they name the conduction band. Where a strain splits either edge, dipoles and slopes take its mean, while the series takes the highest valence state and the lowest conduction one. Under biaxial strain the crystal is a film on the named plane with a free face, and under uniaxial stress a bar along the named direction with free sides, both by linear elasticity. The values hold only for the printed form and its copies under the host's symmetry. Any form on an unlike site or along an unlike bond wasn't strained, though it can lie close in energy and have slopes of the other sign.", "notes": ["By the search it can also take the charge +1, at which it wasn't strained."], "host_crystal": {"space_group": "P2_1/c", "a_b_c_Å": {"HSE06": [5.15, 5.197, 5.323], "DD-r²SCAN": [5.135, 5.199, 5.305], "r²SCAN": [5.153, 5.225, 5.33]}, "β_in_HSE06_degrees": 99.6, "volume_per_atom_Å3": {"HSE06": 11.71, "DD-r²SCAN": 11.65, "r²SCAN": 11.8}, "bulk_modulus_GPa": {"HSE06": 203, "DD-r²SCAN": 185, "r²SCAN": 176}, "elastic_constants_in_HSE06_GPa": {"C11": 344, "C12": 177, "C13": 107, "C15": 45, "C22": 393, "C23": 170, "C25": -6, "C33": 293, "C35": 1, "C44": 87, "C46": -10, "C55": 92, "C66": 130}, "band_gap_eV": {"HSE06": 5.3, "DD-r²SCAN": 6.02, "r²SCAN": 4.15}, "gap_under_pressure_meV_per_GPa": {"HSE06": -3.6, "DD-r²SCAN": 1.9, "r²SCAN": 0.8}, "dipole_to_add_per_unit_charge_for_the_conduction_band_in_HSE06_eV": [0.1, 3.7, -3.5, 0.0, -2.1, 0.0]}, "states": [{"charge": -1, "net_spin_μB": 0, "structure_in_HSE06": {"point_group_within_0.1_Å": "1", "in_words": "One Ca has 6 O at 2.19 to 2.39 Å and 1 F at 2.24 Å, and lies on a site of Zr, which in the perfect crystal has 7 neighbours at a mean 2.15 Å. One F has 2 Zr at 2.11 to 2.23 Å, 1 Ca at 2.24 Å and 1 O at 2.49 Å, and lies on a site of O, which in the perfect crystal has 3 neighbours at a mean 2.08 Å.", "nearest_atoms_Å": ["Ca 0.64 0.84 -0.36", "F -0.66 -0.81 0.39", "Zr -2.42 -1.92 0.07", "O -1.26 1.88 -0.69", "Zr 0.20 -1.45 2.35", "O 1.36 2.33 1.17", "O 1.82 2.39 -1.61", "O -0.22 0.01 -2.33", "O 2.29 -0.43 -1.41", "O 1.73 -0.38 1.39", "O -1.56 -2.53 1.95"]}, "Bader_charges_and_volumes_in_HSE06": "Ca +1.60 e and 10.5 Å³; F -0.81 e and 12.0 Å³; the perfect host's O -1.36 e and 12.7 Å³; the perfect host's Zr +2.73 e and 9.8 Å³", "elastic_dipole_eV": {"HSE06": [13.0, 8.0, 6.3, -0.5, 1.2, 2.3], "DD-r²SCAN": [13.3, 7.7, 7.2, -0.4, 1.1, 2.3], "r²SCAN": [12.5, 7.2, 6.7, -0.4, 1.2, 2.2]}, "relaxation_volume_Å3": {"HSE06": 7.1, "DD-r²SCAN": 8.2, "r²SCAN": 8.1}, "relaxation_volume_with_the_Fermi_level_at_the_conduction_band_Å3": {"HSE06": 7.7, "DD-r²SCAN": 7.9, "r²SCAN": 8.0}, "slopes_of_the_formation_energy": {"meV_per_%_of_biaxial_strain": {"(0 0 1)": {"HSE06": -145, "DD-r²SCAN": -134, "r²SCAN": -125}}, "meV_per_%_of_strain_under_uniaxial_stress": {"[1 0 0]": {"HSE06": -83, "DD-r²SCAN": -91, "r²SCAN": -85}}}}], "agreement_of_the_methods": "Each of the defect's volumes and slopes has 3 methods. Of the 4 that aren't close to zero, they agree on every sign, and their range is a median 11% of the largest size.", "series_in_HSE06": {"hydrostatic_pressure": {"volume_change_%": [-1.5, 0.0, 1.5], "pressure_GPa": [2.91, 0.0, -3.05], "band_gap_eV": [5.294, 5.296, 5.311], "charge_-1": {"change_in_formation_energy_meV": [142, 0, -130], "mean_distance_from_Ca_to_its_6_nearest_O_Å": [2.286, 2.299, 2.314], "mean_distance_from_F_to_its_2_nearest_Zr_Å": [2.162, 2.168, 2.176]}}, "biaxial_strain_on_(0 0 1)": {"strain_%": [-2.0, -1.0, 0.0, 1.0, 2.0], "stress_GPa": [-8.19, -4.09, 0.0, 3.97, 7.74], "volume_change_per_unit_strain": 1.05, "band_gap_eV": [5.553, 5.396, 5.296, 5.226, 5.17], "rise_of_the_valence_top_beyond_its_mean_slope_meV": [-42, -12, 0, -10, -36], "charge_-1": {"change_in_formation_energy_meV": [305, 152, 0, -140, -271], "mean_distance_from_Ca_to_its_6_nearest_O_Å": [2.283, 2.29, 2.299, 2.309, 2.318], "mean_distance_from_F_to_its_2_nearest_Zr_Å": [2.162, 2.163, 2.168, 2.172, 2.176]}}, "uniaxial_stress_along_[1 0 0]": {"strain_%": [-1.0, 0.0, 1.0], "stress_GPa": [-2.3, 0.0, 2.43], "volume_change_per_unit_strain": 0.47, "band_gap_eV": [5.296, 5.296, 5.285], "charge_-1": {"change_in_formation_energy_meV": [82, 0, -84], "mean_distance_from_Ca_to_its_6_nearest_O_Å": [2.297, 2.299, 2.303], "mean_distance_from_F_to_its_2_nearest_Zr_Å": [2.168, 2.168, 2.169]}}}, "run_times": ["HSE06 relaxation and search for lower states of the perfect supercell, in the DFT code (144 atoms): 37 s on one H200.", "HSE06 relaxation and search for lower states, in the DFT code (144 atoms): 35 s on one H100.", "HSE06 relaxations and searches for lower states under strain of the perfect supercell, in the DFT code, 2 runs (144 atoms): 54 to 107 s each on one H100.", "HSE06 relaxations and searches for lower states under strain of the perfect supercell, in the DFT code (144 atoms): 51 s on one H200.", "HSE06 relaxations and searches for lower states under strain, in the DFT code (144 atoms): 210 s on one H100.", "DD-r²SCAN relaxation and search for lower states of the perfect supercell, in the DFT code (144 atoms): 49 s on one H200.", "DD-r²SCAN relaxation and search for lower states, in the DFT code (144 atoms): 53 s on one H100.", "r²SCAN relaxation and search for lower states of the perfect supercell, in the DFT code (144 atoms): 147 s on 8 vCPUs (AMD EPYC).", "r²SCAN relaxation and search for lower states, in the DFT code (144 atoms): 217 s on 8 vCPUs (AMD EPYC 9755)."]}